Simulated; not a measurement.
{"formula": "InAsO4", "space_group": "Pnma", "property": "lattice thermal conductivity", "of": {"temperature_K": 300}, "method": {"name": "the phonons' Boltzmann equation with three-phonon, four-phonon and isotope scattering, and wave-like tunnelling between branches, on forces from r²SCAN", "program": "The DFT code, phono3py 4.13 and FourPhonon 1.3, with our own scripts for the force constants", "known_error": "In our test of r²SCAN near 300 K on 44 crystals that are bonded in three dimensions, it lay typically 13% above single crystals' measured values and 50% above polycrystals', and one in ten was off by a factor of 2."}, "notes": ["The crystal is taken as perfectly ordered, and any mixing of its elements on one kind of site, as in a solid solution, would usually lower the conductivity, and greatly if their masses differ widely.", "The conductivity is a mean over directions, for the perfect lattice as it is at 0 K, whether or not that survives to this temperature.", "The force constants were fitted to the forces in 58 randomly displaced supercells, with Born charges found by perturbation theory with r²SCAN.", "The strongest bonds set the cubic forces' share, which says little of a loosely held atom.", "The carriers' medians are weighted by the heat that each mode carries, and that of the free path needn't be the product of the other two. These medians follow whichever modes still carry the heat, so more scattering can raise them.", "Branches are counted from the lowest at each wavevector.", "The phonons' mesh has 225 wavevectors, and a listed mode's share of the heat is that of all its equivalent wavevectors together. The modes nearest Γ also stand for the longer waves that the mesh misses, so their shares, and those of the lowest frequencies, depend on the mesh.", "Tunnelling between branches is in the conductivity, and is left out of the shares of the heat and of the medians.", "An element's sites are numbered in the order in which the structure lists them.", "Wavevectors q are in the reciprocal axes of the conventional cell.", "The remaining notes are on the crystal's structure and ground state.", "The gap in r²SCAN is typically 20 to 30% too narrow, by our tests."], "values": {"conductivity_W_per_m_K": 4.9, "conductivity_by_axis_W_per_m_K": {"a": 4.9, "b": 5.1, "c": 4.7}, "isotopically_pure_conductivity_W_per_m_K": 4.9, "conductivity_in_100_nm_grains_W_per_m_K": 3.2, "conductivity_by_axis_within_one_100_nm_grain_W_per_m_K": {"a": 3.2, "b": 3.6, "c": 2.9}, "frequency_below_which_heat_is_carried_in_100_nm_grains_cm-1": {"50%": 67, "90%": 181}, "percent_of_heat_by_the_lowest_three_branches_in_100_nm_grains": 48, "lattice_thermal_diffusivity_mm2_per_s": 2.2, "isochoric_heat_capacity_MJ_per_m3_K": 2.26, "heat_carriers": {"median_free_path_nm": 43, "median_speed_km_per_s": 2.6, "median_lifetime_ps": 15, "percent_of_heat_capacity_that_carries_half_the_heat": 0.71}, "frequency_below_which_heat_is_carried_cm-1": {"50%": 51, "90%": 151}, "percent_of_heat_by_frequency_cm-1": {"0 to 25": 9, "25 to 50": 40, "50 to 75": 20, "75 to 100": 13, "100 to 125": 6, "125 to 150": 2, "150 to 175": 3, "175 to 200": 1, "200 to 225": 1, "over 225": 4}, "percent_of_heat_by_branch": {"1": 26, "2": 18, "3": 19, "4": 6, "5": 3, "6": 3, "7 to 72": 25}, "modes_that_carry_the_most_heat": [{"branch": 3, "at": "q = (0, 0, 1/9)", "equivalent_wavevectors": 2, "frequency_cm-1": 34, "speed_km_per_s": 4.4, "lifetime_ps": 65, "percent_of_heat": 5.1}, {"branch": 3, "at": "q = (1/5, 0, 0)", "equivalent_wavevectors": 2, "frequency_cm-1": 43, "speed_km_per_s": 5.0, "lifetime_ps": 36, "percent_of_heat": 3.5}, {"branch": 1, "at": "q = (0, 0, 1/9)", "equivalent_wavevectors": 2, "frequency_cm-1": 19, "speed_km_per_s": 2.6, "lifetime_ps": 120, "percent_of_heat": 3.4}, {"branch": 1, "at": "q = (1/5, 0, 1/9)", "equivalent_wavevectors": 4, "frequency_cm-1": 26, "speed_km_per_s": 2.5, "lifetime_ps": 69, "percent_of_heat": 3.0}, {"branch": 1, "at": "q = (1/5, 1/5, 1/9)", "equivalent_wavevectors": 8, "frequency_cm-1": 38, "speed_km_per_s": 2.6, "lifetime_ps": 30, "percent_of_heat": 2.9}, {"branch": 2, "at": "q = (1/5, 1/5, 0)", "equivalent_wavevectors": 4, "frequency_cm-1": 36, "speed_km_per_s": 2.8, "lifetime_ps": 41, "percent_of_heat": 2.8}, {"branch": 3, "at": "q = (0, 1/5, 0)", "equivalent_wavevectors": 2, "frequency_cm-1": 49, "speed_km_per_s": 4.8, "lifetime_ps": 20, "percent_of_heat": 2.6}, {"branch": 1, "at": "q = (0, 1/5, 1/9)", "equivalent_wavevectors": 4, "frequency_cm-1": 33, "speed_km_per_s": 2.7, "lifetime_ps": 42, "percent_of_heat": 2.5}], "heat_capacity_weighted_anharmonic_linewidth_percent_of_frequency": 2.3, "cubic_forces_at_classical_thermal_displacements_percent_of_harmonic": 15, "four_phonon_percent_of_heat_carrying_phonons_scattering": 8, "tunnelling_percent_of_conductivity": 7}, "structure": {"cell": {"a": 9.323, "b": 6.962, "c": 4.95}, "sites": [["In", "4a", 0, 0, 0], ["As", "4c", 0.1797, 0.25, 0.4796], ["O", "4c", 0.1193, 0.25, 0.8051], ["O", "4c", 0.3628, 0.25, 0.44], ["O", "8d", 0.1269, 0.0441, 0.3382]], "relaxed_in": "r²SCAN", "starting_structure": "a guess, made by putting other elements into another crystal's structure, and relaxing or resizing it with learned potentials"}, "ground_state": {"method": "r²SCAN", "program": "dft", "energy_above_hull_meV_per_atom": 7, "magnetic_order": "none"}, "notes_on_the_results": {"notes": ["The conductivity would be 8% higher without four-phonon scattering, and 1% higher in the relaxation-time approximation.", "Our own correction for the longest sound waves, which phono3py's mesh samples poorly, gives 16% of the conductivity.", "The grains' walls are taken to scatter every phonon. The conductivity in grains includes 0.33 W/(m K) of tunnelling, which was calculated again with the walls' scattering added to the modes' widths. The values by axis within one grain include tunnelling.", "Tunnelling isn't calculated again for the mean values without four-phonon scattering and with one isotope of each element, but is held at 0.33 W/(m K).", "By the fitted force constants, the lowest optical mode at Γ is 45 cm⁻¹, moving the atoms mostly along c, with 42% of its kinetic energy on In, 30% on O (21% on O3) and 27% on As; and the lowest mode of the waves that double the cell, at q = (1/2, 0, 0), is 37 cm⁻¹, moving the atoms mostly along c, with 45% of its kinetic energy on In, 28% on As and 27% on O (16% on O3). Under 40 cm⁻¹ the fit can be off by tens of cm⁻¹, and can hide a weak instability. A mode can be low because its atoms are heavy, so these shares needn't show which atom is held most loosely.", "A separate calculation of its harmonic spectrum, by frozen waves, found no imaginary mode at its own wavevectors.", "The remaining notes are on the crystal's structure and ground state.", "The crystal lies 7 meV per atom above another structure of this formula, one from our own calculations in space group Pbcn."]}, "run_times": {"this_property": ["Drawing of randomly displaced supercells: 2 s on 4 vCPUs (Intel Xeon).", "r²SCAN single point, 62 runs: from 7 s (72 atoms, 4 k-points) to 25 s (120 atoms, 6 k-points) on 16 vCPUs (AMD EPYC), summing to 12 min.", "r²SCAN DFPT permittivity and Born charges with their ground state (24 atoms, 36 k-points, further k-points of its own for the field's response): 21 s on 16 vCPUs (AMD EPYC).", "phono3py and FourPhonon, phonon Boltzmann transport with three-phonon scattering and randomly sampled four-phonon processes, after a fit of force constants to given forces (24 atoms, 225 three-phonon q-points): 5.0 min on 16 vCPUs (AMD EPYC).", "Together these used 4.7 vCPU-hours."]}}